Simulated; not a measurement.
{"property": "local vibrational modes of a defect", "host": "crystalline InGaZnO₄, with Ga and Zn ordered in rows", "formula": "InGaZnO4", "defect": "N on a site of O paired with Si on a site of Ga", "symbol": "N_O–Si_Ga", "charge": "+1", "space_group_of_the_host": "P2/m", "series": ["Local modes of Si on a site of Ga paired with another defect, in crystalline InGaZnO₄, with Ga and Zn ordered in rows", "Local modes of N_O–Si_Ga in crystalline InGaZnO₄, with Ga and Zn ordered in rows, by charge", "Local modes of N_O–Si_Ga(+1) across hosts"], "method": "Every value is calculated by DFT, and not measured, in the plane-wave PAW program VASP 6.6.1, and is in the meta-GGA r²SCAN unless it's under another method's name. The cell has 84 sites, on the lattice of r²SCAN in our DFT code, with one mean-value k-point, a cutoff of 500 eV and the PAW files Ga_d_GW, In_d, N_GW_new, O_GW_new, Si and Zn_GW. Its charge has a uniform background, and its forces no correction for that. Each run began with a rough one in PBEsol, from neutral atoms, whose mismatch in charge can set off a BRMIX warning there. The form and spin that it starts from were the lowest at this charge in HSE06, in a search of many sites, shapes and spins in our DFT code, on an earlier build, in which this charge is stable for some Fermi levels. That leaves out states whose carrier spreads into the host's bands. Such a search misses a lower form in about 4% of cases. r²SCAN relaxed that start, and moved each light atom (Si#2 and N#1) by ±0.02 Å along three axes. The other force constants began as the perfect supercell's in r²SCAN, with guessed springs for new bonds. Those that a local mode needs were then calculated, by further moves along it, until at least 95% of it lay along calculated moves. That analysis is by our own code. To compare methods, the screened hybrid HSE06 and the GGAs PBEsol and RPBE were each set to relax the defect in that cell, and to move it there along the highest of those modes, up to three (only the highest of a degenerate set), allowing for a small change in their shape. All keep that one lattice. Each method's own would change its values. There is no dispersion term, spin–orbit coupling, temperature or zero-point expansion of the lattice.", "lab_check": "For modes of heavier atoms, r²SCAN passed a check against 45 measured lines in semiconductors, with none in an oxide. It found no mode for one. Its harmonic values of the rest were 2.0% off on average and 9% at worst, and its changes between defects in one host were 8% off, with the right sign in 269 of the 270 that were over 3%. HSE06 was about 2% off, and PBEsol and RPBE 3 to 4% too low. Over both H and heavier atoms, 45 isotope shifts were 4.6% off. Most of the measured lines were read in abstracts, reviews and tables, and no mode in a gap of the host's bands was among them.", "known_error": "In 95 defects in oxides, nitrides and other crystals with wide gaps, a cell of about twice this size changed local modes by 0.5% on average and 2.6% at most, but for one that relaxed otherwise. A 2×2×2 k-mesh changed those of about 120 defects by 0.2% on average and 3% at most. Harder PAW files at 950 eV changed 115 defects' modes by 0.5% on average and 7% at most. Moving every atom changed three defects' by at most 0.2%. A mode near a band's edge can count as local in one cell and not in another, and one can be missed if it's weakly localised, above all in a gap, or if it lies mostly on a displaced neighbour. Under 1,000 cm⁻¹ HSE06's values, which come from its forces, are now and then rough. ", "definitions": "A local mode here lies outside the perfect crystal's phonon bands (over 1% above their top, or in a gap and 2.5% clear of them), and has at least 30% of its kinetic energy on the light atoms and their neighbours. The defect's other atoms may have modes of their own, which are given apart, and only where they were calculated and lie over 2% above the bands. The point group is that of the atoms within about 3 Å of the defect, to 0.05 Å. Modes that it makes degenerate are given as one, at their mean, since the cell's shape and its k-points can split them, and can lower the point group too. Wavenumbers are harmonic unless they're called anharmonic, and are for each element's commonest isotope. Whether a mode shows in infrared absorption or Raman scattering isn't calculated. A light atom's force constants and own wavenumbers are with every other atom held, along its three principal axes, and aren't lines of a spectrum. Its quartiles are those of the wavenumbers among which its kinetic energy along that axis is shared once all atoms move. Inside the host's bands these are rough, since they rest mostly on the perfect crystal's force constants, and are no sharp lines. A small v is a vacancy.", "notes": ["PBEsol has no value for a mode that may mix strongly with others in that method, or that it found unstable.", "RPBE has no value for a mode that may mix strongly with others in that method, or that it found unstable."], "structure_in_r²SCAN": {"shape": "One N lies on a 4-fold site of O, with 1 Si at 1.76 Å, 1 Ga at 1.98 Å and 2 Zn at 2.02 to 2.53 Å. One Si lies on a 5-fold site of Ga, with 3 O at 1.64 to 1.69 Å and 1 N at 1.76 Å. Those two atoms are 1.76 Å apart.", "point_group": "C1", "atoms_Å": {"N#1": "0.000 0.000 0.000", "Si#2": "0.017 -1.721 -0.346", "O#3": "-1.378 -2.522 -0.006", "O#4": "1.423 -2.550 -0.013", "O#5": "0.040 -1.658 -2.037", "Ga#6": "-1.619 1.139 -0.116", "Zn#7": "1.662 1.141 -0.136"}, "largest_force_left_eV/Å": 0.005}, "electrons_in_r²SCAN": {"net_spin_μB": 1, "moments_in_the_atoms'_spheres_μB": {"N#1": 0.59}, "least_gap_within_one_spin_at_the_k_point_eV": 1.58, "energies_of_other_net_spins_above_it_unrelaxed_eV": {"3 μB": 2.91}}, "top_of_the_host's_phonon_bands_in_r²SCAN": "697 cm⁻¹, from the force constants of a perfect cell of 168 sites. Those lack the long-range field of the longest longitudinal optical waves, which may lie higher, or in a gap. Without that field a gap among the optical bands can also close, and a mode in it then isn't listed.", "local_modes": [{"r²SCAN_wavenumber_cm⁻¹": 885, "degeneracy": 1, "lies": "27% above the host's phonon bands", "motion": "It mainly stretches O#3–Si#2.", "shares_of_its_kinetic_energy": {"O#3": 0.49, "Si#2": 0.41, "O#4": 0.05}, "moves_for_a_longest_of_1": {"N#1": "-0.03 -0.19 -0.05", "Si#2": "0.64 0.28 -0.07", "O#3": "-0.84 -0.51 0.16", "O#4": "-0.28 0.14 -0.05"}, "changes_of_bonds_with_those_moves": {"Si#2–O#3": 1.69, "Si#2–O#4": -0.69, "N#1–Si#2": -0.45, "N#1–Zn#7": 0.13}, "isotopes_in_r²SCAN": [{"change": "³⁰Si in place of ²⁸Si at Si#2", "wavenumber_cm⁻¹": 873, "shift_cm⁻¹": -12.1}, {"change": "¹⁸O in place of ¹⁶O at O#3", "wavenumber_cm⁻¹": 863, "shift_cm⁻¹": -21.9}], "by_method_cm⁻¹": {"r²SCAN": 885, "HSE06": 897, "PBEsol": 834, "RPBE": 860}, "methods'_range_as_%_of_their_mean": 7.2}, {"r²SCAN_wavenumber_cm⁻¹": 840, "degeneracy": 1, "lies": "20% above the host's phonon bands", "motion": "It's shared by N#1 and Si#2.", "shares_of_its_kinetic_energy": {"Si#2": 0.4, "N#1": 0.28, "O#4": 0.27}, "moves_for_a_longest_of_1": {"N#1": "-0.09 0.98 0.20", "Si#2": "0.37 -0.77 0.05", "O#3": "0.10 0.13 -0.02", "O#4": "-0.73 0.55 -0.15"}, "changes_of_bonds_with_those_moves": {"Si#2–O#3": -0.22, "Si#2–O#4": -1.63, "N#1–Si#2": 1.74, "N#1–Ga#6": -0.63, "N#1–Zn#7": -0.46}, "isotopes_in_r²SCAN": [{"change": "³⁰Si in place of ²⁸Si at Si#2", "wavenumber_cm⁻¹": 829, "shift_cm⁻¹": -11.1}, {"change": "¹⁵N in place of ¹⁴N at N#1", "wavenumber_cm⁻¹": 833, "shift_cm⁻¹": -6.5}, {"change": "¹⁸O in place of ¹⁶O at O#4", "wavenumber_cm⁻¹": 830, "shift_cm⁻¹": -10.2}], "by_method_cm⁻¹": {"r²SCAN": 840, "HSE06": 846, "PBEsol": 801, "RPBE": 827}, "methods'_range_as_%_of_their_mean": 5.3}, {"r²SCAN_wavenumber_cm⁻¹": 785, "degeneracy": 1, "lies": "13% above the host's phonon bands", "shares_of_its_kinetic_energy": {"O#5": 0.34, "N#1": 0.25, "O#4": 0.24, "O#3": 0.12, "Si#2": 0.02}, "moves_for_a_longest_of_1": {"N#1": "-0.09 0.89 0.17", "Si#2": "-0.10 -0.07 0.15", "O#3": "-0.49 -0.30 0.13", "O#4": "0.65 -0.48 0.17", "O#5": "0.01 0.08 -1.00"}, "changes_of_bonds_with_those_moves": {"Si#2–O#3": 0.44, "Si#2–O#4": 0.84, "Si#2–O#5": 1.15, "N#1–Si#2": 0.95, "N#1–Ga#6": -0.62, "N#1–Zn#7": -0.44}, "isotopes_in_r²SCAN": [{"change": "³⁰Si in place of ²⁸Si at Si#2", "wavenumber_cm⁻¹": 784, "shift_cm⁻¹": -0.6}, {"change": "¹⁵N in place of ¹⁴N at N#1", "wavenumber_cm⁻¹": 779, "shift_cm⁻¹": -6.1}], "by_method_cm⁻¹": {"r²SCAN": 785, "HSE06": 790}, "methods'_range_as_%_of_their_mean": 0.6}, {"r²SCAN_wavenumber_cm⁻¹": 759, "degeneracy": 1, "lies": "9% above the host's phonon bands", "shares_of_its_kinetic_energy": {"O#5": 0.37, "Si#2": 0.24, "N#1": 0.16, "O#4": 0.1, "O#3": 0.04}, "moves_for_a_longest_of_1": {"N#1": "0.05 -0.70 -0.10", "Si#2": "0.08 0.05 0.61", "O#3": "0.26 0.18 -0.03", "O#4": "-0.42 0.30 -0.09", "O#5": "0.02 0.04 -1.00"}, "changes_of_bonds_with_those_moves": {"Si#2–O#3": -0.35, "Si#2–O#4": -0.69, "Si#2–O#5": 1.6, "N#1–Si#2": -0.87, "N#1–Ga#6": 0.46, "N#1–Zn#7": 0.35}, "isotopes_in_r²SCAN": [{"change": "³⁰Si in place of ²⁸Si at Si#2", "wavenumber_cm⁻¹": 753, "shift_cm⁻¹": -6.1}, {"change": "¹⁵N in place of ¹⁴N at N#1", "wavenumber_cm⁻¹": 753, "shift_cm⁻¹": -5.8}, {"change": "¹⁸O in place of ¹⁶O at O#5", "wavenumber_cm⁻¹": 737, "shift_cm⁻¹": -22.4}]}], "light_atoms_in_r²SCAN": [{"atom": "Si#2", "neighbours_Å": {"O#3": 1.644, "O#4": 1.667, "O#5": 1.692, "N#1": 1.756}, "principal_axes": [{"axis": "-0.96 -0.26 0.07", "force_constant_eV/Å²": 42.8, "own_wavenumber_cm⁻¹": 645, "quartiles_cm⁻¹": [310, 550, 880]}, {"axis": "-0.27 0.96 -0.09", "force_constant_eV/Å²": 38.3, "own_wavenumber_cm⁻¹": 610, "quartiles_cm⁻¹": [350, 500, 840]}, {"axis": "0.04 0.11 0.99", "force_constant_eV/Å²": 23.1, "own_wavenumber_cm⁻¹": 473, "quartiles_cm⁻¹": [180, 340, 760]}]}, {"atom": "N#1", "neighbours_Å": {"Si#2": 1.756, "Ga#6": 1.983, "Zn#7": 2.021}, "principal_axes": [{"axis": "0.10 -0.98 -0.18", "force_constant_eV/Å²": 25.9, "own_wavenumber_cm⁻¹": 709, "quartiles_cm⁻¹": [550, 780, 840]}, {"axis": "-0.99 -0.11 -0.01", "force_constant_eV/Å²": 13.9, "own_wavenumber_cm⁻¹": 520, "quartiles_cm⁻¹": [470, 530, 590]}, {"axis": "0.01 -0.18 0.98", "force_constant_eV/Å²": 8.18, "own_wavenumber_cm⁻¹": 399, "quartiles_cm⁻¹": [320, 390, 480]}]}], "bonds_by_method_Å": {"mean from Si#2 to O#3, O#4 and O#5": {"r²SCAN": 1.668, "HSE06": 1.666, "PBEsol": 1.7, "RPBE": 1.693}, "N#1–Si#2": {"r²SCAN": 1.756, "HSE06": 1.76, "PBEsol": 1.768, "RPBE": 1.758}}, "host_crystal": {"primitive_cell_Å": ["6.6346 0.0248 0.0275", "-1.6479 2.8543 0.0000", "1.6985 0.9806 8.6074"], "supercell_matrices": {"84 sites": [[1, 2, -1], [0, -2, -1], [-1, 2, 0]]}}, "run_times": ["r²SCAN relaxation, force constants and local modes, in VASP, in the small cell (84 atoms): 4,800 s on 32 vCPUs (AMD EPYC).", "HSE06 relaxation and displacements, in VASP, in the small cell (84 atoms): 13,965 s on 32 vCPUs (AMD EPYC).", "PBEsol relaxation and displacements, in VASP, in the small cell (84 atoms): 3,046 s on 16 vCPUs (AMD EPYC).", "RPBE relaxation and displacements, in VASP, in the small cell (84 atoms): 3,726 s on 16 vCPUs (Intel Xeon).", "r²SCAN single point at another spin, in VASP, in the small cell (84 atoms): 361 s on 16 vCPUs (AMD EPYC)."]}